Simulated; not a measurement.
{"formula": "Y3Pt2Zn3", "space_group": "P-62m", "property": "plasma frequency and Fermi velocity", "method": {"name": "r²SCAN", "program": "The DFT code and BoltzTraP2 26.3.1", "known_error": "In our tests on 28 metals, its plasma frequencies missed the measured ones by 13% in the median and were mostly too high, most of all in the magnets Fe and FeSn, at 1.7 and 2.6 times the measured."}, "notes": ["BoltzTraP2 interpolated the bands from 273 irreducible k-points. The sums over the Fermi surface are at 300 K, without spin–orbit coupling. The plasma frequency is Drude's, unscreened. All electrons are taken to have one mean free path λ, which isn't calculated. Correlations that make electrons heavier are left out."], "values": {"plasma_frequency_eV": 3.73, "rms_fermi_velocity_1e5_m_per_s": 4.32, "resistivity_times_mean_free_path_1e-16_ohm_m2": 17.4, "lowest_plasma_frequency_eV": 3.06, "highest_plasma_frequency_eV": 4.8, "resistivity_times_mean_free_path_along_best_axis_1e-16_ohm_m2": 10.0, "resistivity_times_mean_free_path_along_worst_axis_1e-16_ohm_m2": 27.8}, "structure": {"cell": {"a": 7.15, "c": 3.797}, "sites": [["Y", "3f", 0.4021, 0, 0], ["Pt", "2d", "1/3", "2/3", 0.5], ["Zn", "3g", 0.7706, 0, 0.5]], "relaxed_in": "r²SCAN", "starting_structure": "a guess, made by putting other elements into a known structure and scaling its cell"}, "ground_state": {"method": "r²SCAN", "program": "dft", "energy_above_hull_meV_per_atom": 96, "magnetic_order": "none"}, "notes_on_the_results": {"notes": ["The plasma frequency is 3.06 eV in the ab plane and 4.80 along c, with a root mean square of 3.73. On their own k-mesh, these sums have 0.60 states per eV and atom at the Fermi level.", "The resistivity times λ is 27.8 × 10⁻¹⁶ Ω m² in the ab plane and 10.0 along c, with a harmonic mean of 17.4."]}, "run_times": {"this_property": ["r²SCAN single point with band energies, 2 runs (8 atoms, 396 k-points): 19 s (bands at 56 k-points) and 25 s (bands at 108 k-points) on 4 vCPUs (AMD EPYC).", "r²SCAN single point with band energies, 3 runs (8 atoms, 396 k-points): from 11 s to 15 s (both of those: bands at 320 k-points) on 16 vCPUs (AMD EPYC), summing to 38 s.", "BoltzTraP2, band interpolation and Boltzmann transport, 3 runs (8 atoms, 7 bands): from 4 s (56 irreducible k-points) to 7 s (273 irreducible k-points) on 4 vCPUs (AMD EPYC), summing to 16 s.", "Together these used 14 vCPU-minutes."]}}